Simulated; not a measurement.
{"material": "amorphous Si₆₈Sc₂₆Ta₆ oxynitride with 27% N", "family": "silicate, aluminate and oxynitride glasses", "design": {"Al": 0, "Mg": 0, "Sr": 0, "La": 0, "Y": 0, "Sc": 26, "Ta": 6, "Ti": 0, "nitrogen": 27}, "nominal_atomic_percent": {"Si": 25.43, "Sc": 9.72, "Ta": 2.24, "O": 45.7, "N": 16.9}, "method": "One small cell of this glass, which a learned potential quenched from the melt. r²SCAN in the DFT code relaxed the atoms without spin, in a cell whose volume the potential had set, and HSE06 was run on the result. A gap lies between a cell's highest filled and lowest empty levels at Γ, so tail and defect states count. The formation energy is from the elements' crystals and O₂ and N₂ molecules, with no correction. The quench is many orders of magnitude faster than any real melt's, and the glass has no hydrogen or pores, so a deposited film may be denser or lighter. This composition may crystallise, unmix or lose nitrogen when it is really melted.", "check_against_measurements": "None of these values has been checked against measurements.", "atoms_in_the_cell": {"N": 14, "O": 38, "Sc": 8, "Si": 21, "Ta": 2}, "shows_crystalline_order": false, "formation_energy_ev_per_atom": -2.538, "r2scan_gap_ev": 3.297, "hse06_gap_ev": 4.35, "relaxation": {"converged": true, "steps": 11, "energy_change_ev": -0.202, "largest_force_left_ev_per_angstrom": 0.042}, "structure_from_the_learned_potential": {"cubic_cell_side_angstrom": 10.235, "positions_angstrom": {"N": [[5.75, 5.9, 7.725], [2.287, 4.522, 4.318], [4.79, 4.834, 2.709], [2.366, 0.793, 1.191], [0.029, 5.573, 3.069], [7.614, 0.623, 6.147], [6.961, 1.325, 0.814], [7.008, 8.2, 8.743], [8.474, 3.562, 1.227], [5.586, 8.604, 6.417], [0.872, 2.896, 2.586], [6.114, 3.538, 9.448], [9.138, 6.594, 10.18], [7.403, 8.596, 0.941]], "O": [[0.729, 0.15, 8.399], [9.826, 3.595, 4.964], [6.574, 2.136, 3.371], [3.299, 6.931, 3.737], [0.223, 1.336, 6.033], [3.43, 9.388, 4.031], [6.535, 6.05, 0.168], [4.003, 5.31, 9.755], [6.091, 7.391, 3.084], [4.914, 9.92, 0.547], [7.277, 5.003, 3.06], [6.584, 3.616, 6.245], [10.167, 7.044, 5.259], [9.477, 8.785, 7.007], [3.588, 2.201, 3.082], [1.118, 7.811, 9.054], [2.454, 5.6, 1.715], [5.746, 0.488, 8.19], [8.99, 1.282, 2.63], [9.96, 6.157, 7.662], [9.243, 2.8, 7.56], [4.135, 4.019, 6.425], [2.886, 9.615, 9.33], [3.163, 2.154, 8.385], [7.768, 6.945, 6.39], [6.868, 9.889, 3.16], [5.579, 5.864, 5.08], [2.662, 3.277, 0.645], [2.839, 6.195, 6.424], [1.504, 3.746, 6.738], [8.699, 7.744, 3.122], [4.998, 1.058, 5.845], [10.144, 2.014, 0.138], [1.294, 5.257, 9.651], [3.055, 8.411, 1.523], [8.249, 0.609, 8.893], [1.054, 8.213, 3.235], [2.365, 8.883, 6.851]], "Sc": [[8.155, 2.621, 9.521], [3.659, 7.899, 5.785], [4.651, 0.809, 3.911], [6.291, 3.581, 1.623], [8.77, 5.492, 1.715], [4.891, 2.407, 7.829], [1.782, 1.55, 9.549], [7.729, 2.491, 5.137]], "Si": [[9.719, 2.453, 1.648], [2.399, 2.264, 1.996], [1.747, 9.08, 8.296], [0.164, 2.934, 6.404], [3.248, 5.363, 3.116], [5.599, 5.165, 9.311], [7.395, 1.042, 2.404], [2.661, 8.304, 3.072], [6.49, 7.454, 7.306], [5.928, 5.803, 3.471], [10.142, 7.131, 3.665], [5.572, 4.883, 6.364], [9.335, 7.208, 6.606], [2.629, 4.888, 0.275], [7.617, 7.315, 10.047], [0.692, 4.181, 3.738], [0.256, 6.446, 9.183], [6.039, 0.001, 6.602], [7.276, 8.379, 2.601], [2.643, 4.675, 6.002], [3.309, 9.766, 0.66]], "Ta": [[9.235, 0.392, 7.243], [6.61, 9.993, 9.885]]}}, "structure_relaxed_by_dft": {"cubic_cell_side_angstrom": 10.235, "positions_angstrom": {"N": [[5.833, 5.821, 7.69], [2.325, 4.56, 4.313], [4.795, 4.871, 2.678], [2.373, 0.823, 1.208], [0.049, 5.591, 3.052], [7.531, 0.591, 6.158], [7.041, 1.265, 0.86], [7.016, 8.181, 8.698], [8.468, 3.562, 1.23], [5.535, 8.555, 6.412], [0.841, 2.909, 2.646], [6.11, 3.497, 9.454], [9.129, 6.554, 10.153], [7.373, 8.536, 0.908]], "O": [[0.733, 0.228, 8.283], [9.867, 3.765, 5.044], [6.451, 2.043, 3.404], [3.298, 6.968, 3.727], [10.166, 1.456, 5.886], [3.415, 9.424, 3.993], [6.539, 6.017, 0.127], [4.01, 5.278, 9.726], [6.133, 7.368, 3.091], [4.91, 9.941, 0.518], [7.284, 4.985, 3.021], [6.738, 3.58, 6.119], [10.205, 7.137, 5.223], [9.471, 8.81, 7.018], [3.538, 2.261, 3.118], [1.076, 7.892, 9.099], [2.455, 5.636, 1.698], [5.72, 0.427, 8.218], [8.892, 1.441, 2.886], [10.006, 6.222, 7.626], [9.409, 2.825, 7.734], [4.233, 3.928, 6.402], [2.846, 9.701, 9.312], [3.139, 2.191, 8.472], [7.791, 6.972, 6.329], [6.951, 9.826, 3.184], [5.618, 5.812, 5.065], [2.589, 3.309, 0.666], [2.932, 6.13, 6.456], [1.596, 3.674, 6.721], [8.727, 7.7, 3.045], [4.902, 1.013, 5.913], [10.086, 1.863, 0.301], [1.311, 5.306, 9.623], [3.086, 8.438, 1.481], [8.222, 0.611, 8.874], [1.071, 8.238, 3.164], [2.329, 8.853, 6.856]], "Sc": [[8.189, 2.602, 9.589], [3.612, 7.872, 5.803], [4.548, 0.885, 3.982], [6.291, 3.579, 1.633], [8.787, 5.489, 1.705], [4.842, 2.339, 7.881], [1.7, 1.546, 9.576], [7.838, 2.353, 5.057]], "Si": [[9.67, 2.455, 1.752], [2.36, 2.291, 2.013], [1.711, 9.13, 8.285], [0.156, 3.005, 6.441], [3.261, 5.407, 3.091], [5.612, 5.122, 9.289], [7.365, 1.007, 2.465], [2.679, 8.335, 3.027], [6.497, 7.421, 7.271], [5.956, 5.788, 3.461], [10.173, 7.163, 3.623], [5.683, 4.795, 6.319], [9.354, 7.249, 6.566], [2.631, 4.912, 0.258], [7.611, 7.277, 9.991], [0.713, 4.226, 3.771], [0.256, 6.492, 9.172], [5.962, 10.188, 6.626], [7.303, 8.344, 2.572], [2.735, 4.623, 5.997], [3.302, 9.803, 0.632]], "Ta": [[9.174, 0.407, 7.233], [6.614, 9.962, 9.903]]}}, "run_times": ["a learned potential's quench at 7 K/ps in LAMMPS, 4 melts to a run, 4 runs (401 atoms): 5,306 to 5,923 s each on 4 vCPUs (AMD EPYC).", "a learned potential's quench of 6 small cells in LAMMPS (83 atoms): 332 s on 4 vCPUs (AMD EPYC).", "r²SCAN relaxation, 6 runs (77 to 83 atoms): 21 to 69 s each on 16 vCPUs (AMD EPYC, Intel Xeon).", "r²SCAN single point, 6 runs (77 to 83 atoms): 9 to 10 s each on 16 vCPUs (AMD EPYC, Intel Xeon).", "HSE06 single point, 6 runs (77 to 83 atoms): 12 to 27 s each on 16 vCPUs (AMD EPYC, Intel Xeon)."]}